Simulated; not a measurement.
{"reaction": "Ta(CH3O)3F2 + CH3OH → Ta(CH3O)4F + HF", "what": "Protolysis in the gas: the CH3O of CH3OH takes the place of F on Ta, and that leaves with its H.", "about": "One reaction of two uncharged molecules in the gas. The first is a precursor for atomic layer or chemical vapour deposition, a fragment of one or the product of its earlier exchanges, and the other a co-reactant, etchant, by-product or radical that it may meet. Such reactions run where doses overlap, and are only analogues of those on a surface. The reaction was listed by rule, so the same pair may react faster in another way, and its molecules may never have been made. Each is taken as a monomer, though some, such as BH3 and many of Al's, dimerise. Formulas show which atoms are joined, and no multiple bonds.", "method": {"program": "PySCF 2.15.1, in Gaussian basis sets with density fitting. Elements beyond Kr have scalar-relativistic core potentials, and lighter ones no relativity.", "search": "The learned potential OrbMol-v2 searched each molecule's shapes, conformers and spins. It sought the path from random guesses with the bonds half made, and by drawing the free molecules together, and followed each saddle down on both sides. Isomers of one complex are taken to interconvert freely.", "structures": "The lowest few forms of each molecule and the lowest path's saddles were relaxed in ωB97X-D3(BJ), in def2-TZVP with def2-SVP on C and H. So were that path's intermediates, and the reactants' complex and the deepest one where the potential binds them by over 34 kJ/mol, in one whole spin. That functional also gave the harmonic vibrations (by finite differences), the dipoles, the Mayer bond orders and the Hirshfeld charges, whose free atoms are spherical, spin-restricted Hartree–Fock ones.", "energies": "Single points on those structures in def2-TZVPD, with no counterpoise correction. ωB97M-V is the main method, and each molecule has the spin that is lowest in it. Open shells are unrestricted, and so is a singlet saddle, pair's complex or molecule with a partly filled d shell, where ωB97X-D3(BJ) finds that lower. Those states were tested for stability only in that functional, from which the others start. The d⁰ molecules of Cr, Ru and Os were tested too, unless a doubt says otherwise, but are taken as open shells only where all four functionals prefer that by 8 kJ/mol or more, since exact exchange favours it. Other singlet molecules are restricted and untested. r²SCAN has no exact exchange, and usually puts barriers too low. Spin–orbit coupling is left out, but for the levels of free O, OH and halogen atoms, which are from separate first-order PBE0 runs in our DFT code.", "thermal_terms": "Ideal gases at 1 bar, of rigid rotors with unscaled harmonic vibrations, each in one conformer. The entropy of modes under about 100 cm⁻¹ is damped by Grimme's formula. All the methods share these terms.", "rates": "Transition-state theory from the free reactants over each saddle, with Eckart's tunnelling. That is in series with their meeting, as hard spheres 5 Å across, and with the products' parting, by detailed balance with such a meeting (or for a single product, with its falling apart at kT/h). They're forward rates, in the limit of high pressure, with any complex in a steady state. An error of 10 kJ/mol changes one eightfold at 300 °C. The shared entropies' error can be tenfold too, and isn't in the spread."}, "known_errors": ["Against measurements on small molecules, ωB97M-V missed three of our five marks. Its reaction enthalpies are off by 7 kJ/mol on average (8%) in 27 cases with no transition metal, which passed, and by 20 (24%) in 14 with one, which missed. Its 16 rates of abstraction are off threefold on average, which passed. Its 12 other rates are off twentyfold, and their changes between like cases by 106%, which missed. The worst are its only two of transition metals: Ti(NMe2)4 with NH3 is ten million times too slow, for no known reason, and Fe(CO)4 with H2, which changes spin, 20,000 times too fast. Its 20 activation energies are off by 7 kJ/mol (42%), which missed. In that order CCSD(T), which lacks that Ti case, is off by 6%, 16%, elevenfold, eightfold and 21%. Four more cases have no calculated rate. Nearly all the rates are of silanes and germanes, and none is of Mo, W, Ru, Rh or Ir, nor of an exchange between centres, a silylation, an addition to an oxo or a transfer of O.", "In 47 random cases with a rate, most of them small, a separate search from other random starts gave one over ten times higher in 1 (2%), by 300,000 times, and over ten times lower in 2.", "DFT refines only the potential's lowest saddle for a stage, unless that fails. "], "molecules": {"Ta(CH3O)3F2": {"spin": "singlet", "reacting_bonds": ["Ta–F 1.93 Å, order 0.88"], "charges_e": ["Ta +0.90"], "dipole_D": 2.66, "symmetry_number": 1}, "CH3OH": {"spin": "singlet", "reacting_bonds": ["H–O 0.96 Å, order 0.98"], "dipole_D": 1.78, "symmetry_number": 1}, "Ta(CH3O)4F": {"spin": "singlet", "reacting_bonds": ["Ta–O 1.89 Å, order 1.11"], "charges_e": ["Ta +0.88"], "dipole_D": 0.38, "symmetry_number": 1}, "HF": {"spin": "singlet", "reacting_bonds": ["H–F 0.93 Å, order 0.97"], "dipole_D": 1.9, "symmetry_number": 1}}, "reaction_enthalpy_at_298_K_kJ_mol": {"ωB97M-V": 30.5, "PW6B95-D3(BJ)": 30.2, "PBE0-D3(BJ)": 29.8, "r²SCAN-D4": 33.1, "range": "3.3 kJ/mol, 11% of their mean size", "signs": "agree"}, "of_which_zero_point_kJ_mol": -6.1, "reaction_entropy_at_298_K_J_mol_K": -24.6, "ωB97M-V_reaction_free_energy_at_1_bar_kJ_mol": {"100 °C": 40.0, "200 °C": 42.8, "300 °C": 45.4, "400 °C": 48.0}, "paths": [{"whole_spin": "singlet", "tries": 200, "path": "The lowest found. A lower one may exist.", "stages": [{"saddle_between": "the reactants' complex and the products' complex, by descents in DFT", "imaginary_mode_cm-1": "69i", "enthalpy_over_the_free_reactants_at_298_K_kJ_mol": {"ωB97M-V": 4.0, "PW6B95-D3(BJ)": 7.9, "PBE0-D3(BJ)": 4.0, "r²SCAN-D4": -0.2, "range": "8.1 kJ/mol, of values near zero", "signs": "too near zero to tell"}, "of_which_zero_point_kJ_mol": 2.6, "entropy_at_298_K_J_mol_K": -172.9, "parting": ["Ta–F 2.87 Å, order 0.15", "H–O 1.55 Å, order 0.15"], "forming": ["Ta–O 2.00 Å, order 0.81", "H–F 0.98 Å, order 0.81"], "charge_on_the_first_reactants_atoms_e": 0.0, "structure_Å": "Ta 0.00 0.00 0.00; C 0.51 -1.82 -2.53; H 1.49 -1.87 -3.04; H 0.35 -2.74 -1.95; H -0.29 -1.73 -3.30; O 0.48 -0.71 -1.68; C 2.22 1.40 1.54; H 1.55 1.39 2.42; H 3.21 1.02 1.84; H 2.33 2.43 1.18; O 1.71 0.57 0.51; C -1.72 1.71 -1.88; H -1.21 1.27 -2.76; H -2.73 1.30 -1.80; H -1.78 2.80 -2.01; O -0.99 1.43 -0.71; F -0.67 0.34 1.77; F -2.39 -1.30 -0.91; C -0.57 -2.47 1.74; H -0.73 -3.56 1.63; H -1.43 -2.03 2.28; H 0.34 -2.30 2.34; O -0.44 -1.90 0.45; H -1.75 -1.80 -0.38"}], "lowest_complexes_found": [{"what": "the reactants' complex", "enthalpy_over_the_free_reactants_at_298_K_kJ_mol": {"ωB97M-V": -76.6, "PW6B95-D3(BJ)": -69.2, "PBE0-D3(BJ)": -67.3, "r²SCAN-D4": -74.6, "range": "9.3 kJ/mol, 13% of their mean size", "signs": "agree"}, "entropy_at_298_K_J_mol_K": -166.4, "parting": ["Ta–F 1.95 Å, order 0.85", "H–O 0.97 Å, order 0.93"], "forming": ["Ta–O 2.31 Å, order 0.34", "H–F 2.14 Å, order 0.00"], "charge_on_the_first_reactants_atoms_e": -0.21}]}], "rates": {"°C": [100, 200, 300, 400], "log10_rate_constant_cm3_per_molecule_and_s": {"ωB97M-V": [-16.1, -15.8, -15.6, -15.5], "PW6B95-D3(BJ)": [-16.6, -16.3, -16.0, -15.8], "PBE0-D3(BJ)": [-16.1, -15.8, -15.6, -15.5], "r²SCAN-D4": [-15.7, -15.4, -15.3, -15.2], "range": [0.9, 0.9, 0.7, 0.6]}, "ωB97M-V_log10_chance_per_collision": [-6.7, -6.5, -6.4, -6.2], "ωB97M-V_limited_at_300_°C_by": "a saddle", "ωB97M-V_tunnelling_factor_at_the_highest_saddle": [1.0, 1.0, 1.0, 1.0]}, "doubts": ["Some of these results are doubtful; see the notes after them."], "notes_on_the_results": {"doubts": ["DFT didn't confirm the potential's lowest saddle for a stage of the singlet path, so the one given is from its next, which was up to 39 kJ/mol higher."]}, "run_times": ["search over shapes, conformers and spins, with the learned potential OrbMol-v2, 4 runs (2 to 22 atoms): 12 to 177 s each on 4 vCPUs (AMD EPYC, Intel Xeon).", "ωB97X-D3(BJ) relaxations and vibrations, and single points in four functionals, in PySCF (18 atoms): 2,375 s on 8 vCPUs (AMD EPYC).", "ωB97X-D3(BJ) relaxations and vibrations, and single points in four functionals, in PySCF, 2 runs (2 to 6 atoms): 10 to 31 s each on 4 vCPUs (AMD EPYC).", "ωB97X-D3(BJ) relaxations and vibrations, and single points in four functionals, in PySCF (22 atoms): 3,649 s on 16 vCPUs (Intel Xeon).", "search for a reaction's path, with the learned potential OrbMol-v2, 2 runs (24 atoms): 859 to 1,530 s each on 16 vCPUs (AMD EPYC, Intel Xeon).", "ωB97X-D3(BJ) saddle search and vibrations, and single points in four functionals, in PySCF (24 atoms): 22,062 s on 16 vCPUs (Intel Xeon).", "ωB97X-D3(BJ) descents from a saddle, in PySCF (24 atoms): 3,484 s on 16 vCPUs (AMD EPYC).", "ωB97X-D3(BJ) relaxation of a complex, its vibrations, and single points in four functionals, in PySCF (24 atoms): 1,628 s on 16 vCPUs (AMD EPYC)."]}